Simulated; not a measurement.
{"property": "structure and energy of a dislocation's core", "host": "BP", "host_structure": "zinc-blende", "dislocation": "Frank partial of vacancy type", "burgers_vector": "1/3⟨111⟩, 2.62 Å long", "line": "⟨110⟩", "fault_plane": "{111}", "form": "a bonding that a classical potential proposed, split or spread over 6 Å", "series": "The Frank partial of vacancy type by host and by form, and the dislocations of BP.", "cell": "A periodic cell of 308 atoms, 6.4 Å long along the line, has two straight dislocations of opposite sign, joined by a ribbon of intrinsic stacking fault. Each lies 13 Å from the nearest other, and the cell was strained to cancel its mean stress, except along the line. The two cores are chemically unlike, and can carry opposite charges, which shifts each one's electrostatic potential.", "method": "Plane-wave PAW DFT, at 0 K, with no vibrations or spin–orbit coupling. Every run has a cutoff of 330 eV (the middle of its fade, and below the program's default for many elements) and Gaussian smearing of 0.01 eV. r²SCAN relaxed the structures, at its own lattice. The values in HSE06 and a dielectric-dependent r²SCAN hybrid (11.4% exact exchange, which is 1/ε∞ in r²SCAN) are single points on those. Each supercell's energy follows the DFT code's search for lower electronic states, magnetic ones included. Forces are under 0.005 eV/Å on a 1×1×2 k-mesh that is shifted by a quarter step. The final energies and bands are on Γ-centred meshes, of 1×1×6 in r²SCAN, and 1×1×4 in HSE06 and the dielectric-dependent r²SCAN hybrid.", "search": "Classical potentials, fitted to other crystals of this sort or to this one, relaxed 7346 starts from elasticity, some after heating. DFT relaxed 3 of their low or well-known forms. The learned potential PET-MAD then relaxed 320 random leaps from the lowest, and DFT relaxed 2 of its other forms. Only neutral, stoichiometric cells of this period were tried.", "definition": "Energies are for each Å of one dislocation, as the mean of the two. The excess is over the same atoms in the perfect crystal, and depends on this cell. The core's energy is that less the array's anisotropic elastic energy and the fault's, such that a lone dipole of width d along x has 2 E_core + 2 K ln(d/b) + γd. So it depends on the choice of b as the core's radius. The excess volume is the cell's over the crystal's for the same atoms, at the crystal's length along the line. Forms are compared by the core's energy, with r²SCAN's elastic and fault energies in every method.", "known_errors": "This kind of calculation missed its check against measurements. Only 4 of 11 HSE06 level depths were within a factor of 1.5 (median error 61%), and those of partials in CdTe, ZnSe and GaN, which charge each other in these cells, were 680–850% too deep. r²SCAN matched 9 of 11 imaged forms, no better than guessing, missing AlN's edge and GaN's mixed core. Two spacings in CdTe were 1% and 11% too wide. Energies and bond lengths are unchecked. For the lowest forms of 12 partials and Lomer dislocations, a cell with 1.8 times the atoms changed the core's energy by 0.005 eV/Å (2%) on average, and the array's HSE06 gap by 0.05 eV (5%). Split and metallic cores can change several times as much. In 19 random cases, twice as many leaps from another seed found a lower form twice, by up to 0.015 eV/Å (4%), and once missed the first search's, by 0.07 eV/Å (12%). In 58 tests of r²SCAN, PBEsol and RPBE on small cells, these settings gave forces within 0.5% of those at 600 eV with the default cores.", "doubts": ["Some of these results are doubtful; see the notes after them."], "excess_energy_eV_per_ang": {"r²SCAN": 1.838, "HSE06": 1.863, "dielectric-dependent r²SCAN hybrid": 1.891}, "agreement": "They span 0.053 eV/Å, or 3% of their mean size.", "in_r²SCAN": {"core_energy_eV_per_ang": 1.39, "elastic_energy_eV_per_ang": 0.407, "prefactor_K_eV_per_ang": 0.687, "fault_energy_mJ_per_m2": 76, "excess_volume_ang3_per_ang": 3.1, "crystal": {"lattice_ang": {"a": 4.536}, "stiffness_GPa": {"C11": 362, "C12": 73, "C44": 198}}}, "forms": {"energy_over_r²SCAN's_lowest_form_eV_per_ang": {"a bonding that a classical potential proposed, split or spread over 6 Å": {"r²SCAN": 0.0, "HSE06": 0.0, "dielectric-dependent r²SCAN hybrid": 0.0}, "5/7 ring, with every atom fourfold (rings as seen along the line)": {"r²SCAN": 0.36, "HSE06": 0.377, "dielectric-dependent r²SCAN hybrid": 0.377}}, "agreement": "No method puts another form more than 0.005 eV/Å below r²SCAN's lowest.", "caution": "Some of these results are doubtful; see the notes after them.", "notes_on_the_results": {"caution": ["The forms' two cores ended from 17 to 20 Å apart along x. The elastic term makes up for that only roughly: one 60° core of Si differed by 0.06 eV/Å (18%) between 17 and 21 Å."]}}, "Kohn_Sham_levels": {"about": "In eV above the perfect crystal's valence edge, as the potential at the atoms farthest from the cores places it, and at the mesh's k-points. Each lowest_empty_level includes any fall that r²SCAN finds on a mesh with 3×3 points across the line, which catches valleys away from Γ. They include the shifts from the array's strain and its fault. Where has_gap is false, bands overlap or are partly filled. bands has up to four filled and four empty ones that reach into the gap (in a magnetic cell each is one spin's), each as its lowest and highest level, its filling, and at its end nearest mid-gap its shares within 2.3 bonds of the B core and the P core (where an even spread gives 0.11).", "r²SCAN": {"crystal's_gap": 1.42, "highest_filled_level": 0.3, "lowest_empty_level": 0.93, "has_gap": true}, "HSE06": {"crystal's_gap": 1.96, "highest_filled_level": 0.4, "lowest_empty_level": 1.47, "has_gap": true, "bands": [[0.01, 0.4, 1.0, 0.0, 0.87], [1.47, 1.85, 0.0, 0.69, 0.05], [1.5, 1.89, 0.0, 0.37, 0.16], [1.88, 2.17, 0.0, 0.31, 0.24]]}, "dielectric-dependent r²SCAN hybrid": {"crystal's_gap": 2.0, "highest_filled_level": 0.35, "lowest_empty_level": 1.52, "has_gap": true}}, "structure_in_r²SCAN": {"about": "z is along the line, and y normal to {111}. The atoms nearest to a core are given as element, x, y and z in Å from its middle, and Löwdin charge in e (less the cell's mean). Atoms count as bonded within 1.2 times the crystal's bond, and like ones that share no unlike neighbour within 1.22 times their covalent radii's sum and 1.4 bonds (1.5 if both lack a neighbour). A core is named after the element of most of its oddly bonded atoms.", "cell_ang": [[17.15, -17.0, -1.67], [16.17, 17.0, 1.63], [0.0, 0.0, 6.42]], "B core": {"period_ang": 6.42, "in_6.42_ang_of_line": {"rings_of_3_4_5_or_7_atoms": {"5": 5, "7": 5}, "atoms_without_their_four_usual_neighbours": {"B bonded to 1 B and 2 P": 2, "B bonded to 1 B and 3 P": 4}}, "shortest_and_longest_bonds_ang": {"B–P": [1.86, 2.14], "B–B": [1.73, 1.89]}, "least_and_greatest_bond_angle_deg": [89, 144], "least_and_greatest_Voronoi_volume_percent_over_the_crystal's": [-9.3, 21.6], "electron's_potential_energy_around_it_over_the_far_atoms'_eV": 0.03, "atoms": ["B -0.41 -0.96 6.22 -0.55", "B -0.42 -0.97 3.02 -0.55", "B -1.03 0.40 5.36 -0.25", "B -1.06 0.40 2.20 -0.25", "P 0.68 -1.40 1.44 0.61", "P 0.69 -1.41 4.64 0.61", "P -0.68 2.24 4.90 0.62", "P -0.71 2.24 1.82 0.64", "B 2.56 -0.46 1.56 -0.55", "B 2.56 -0.46 4.75 -0.55", "P -2.86 0.10 4.87 0.71", "P -2.87 0.09 1.66 0.70", "B 1.10 2.73 4.22 -0.53", "B 1.09 2.75 2.33 -0.53", "P -1.99 -2.21 6.37 0.66", "P -1.99 -2.21 3.16 0.66", "P 2.69 1.67 1.67 0.53", "P 2.71 1.67 4.76 0.55", "B -1.57 2.97 0.13 -0.61", "B -1.70 3.00 3.34 -0.63", "B -2.96 -1.76 4.78 -0.70", "B -2.96 -1.77 1.58 -0.70", "B 0.77 -3.49 1.51 -0.58", "B 0.77 -3.50 4.72 -0.58", "P 3.53 -1.13 6.37 0.58", "P 3.53 -1.14 3.16 0.59"]}, "P core": {"period_ang": 6.42, "in_6.42_ang_of_line": {"rings_of_3_4_5_or_7_atoms": {"3": 1, "5": 7, "7": 5}, "atoms_without_their_four_usual_neighbours": {"P bonded to 2 B and 2 P": 2, "P bonded to 3 B": 1, "P bonded to 3 B and 1 P": 2, "P bonded to 3 B and 2 P": 1}}, "shortest_and_longest_bonds_ang": {"B–P": [1.89, 2.21], "P–P": [2.28, 2.44]}, "least_and_greatest_bond_angle_deg": [56, 142], "least_and_greatest_Voronoi_volume_percent_over_the_crystal's": [-9.7, 29.1], "electron's_potential_energy_around_it_over_the_far_atoms'_eV": 0.01, "atoms": ["P 0.73 1.14 1.59 0.26", "P 0.68 1.29 4.80 0.57", "B -0.31 1.67 3.16 -0.59", "B -0.31 1.67 0.02 -0.59", "P 1.66 -0.63 3.66 0.32", "P 1.66 -0.63 5.93 0.32", "P -2.07 0.55 3.20 0.53", "P -2.07 0.55 6.40 0.53", "B -2.17 -1.65 3.23 -0.55", "B -2.17 -1.65 6.37 -0.55", "B 1.34 -2.46 3.25 -0.65", "B 1.34 -2.46 6.34 -0.65", "P -0.53 -2.82 3.63 0.53", "P -0.53 -2.82 5.96 0.53", "B 2.42 2.20 1.59 -0.66", "B -3.06 1.17 1.60 -0.57", "B -3.06 1.18 4.80 -0.58", "B 2.44 2.23 4.80 -0.67", "B 3.46 -0.17 3.24 -0.70", "B 3.46 -0.17 6.36 -0.70", "P -0.36 3.67 3.19 0.64", "P -0.36 3.67 6.41 0.64"]}}, "notes_on_the_results": {"doubts": ["A core is split or spread over 6 Å, so its parts lie nearer to the other dislocation than its middle does, and its energy depends on this cell more than a compact one's."]}, "run_times": ["r²SCAN relaxations of a clean dipole's atoms and cell, in the DFT code, 4 runs (308 to 312 atoms): 530 to 2,191 s each on 8 vCPUs (AMD EPYC).", "r²SCAN band edges of a clean dipole, in the DFT code, 2 runs (308 atoms): 25 to 34 s each on 16 vCPUs (AMD EPYC).", "r²SCAN band edges of a clean dipole, in the DFT code (308 atoms): 17 s on one H200.", "r²SCAN single point of a clean dipole, with a search for lower electronic states, in the DFT code (308 atoms): 133 s on 16 vCPUs (AMD EPYC).", "HSE06 single point of a clean dipole, with a search for lower electronic states, in the DFT code (308 atoms): 26 s on one H200.", "dielectric-dependent r²SCAN hybrid single point of a clean dipole, with a search for lower electronic states, in the DFT code (308 atoms): 32 s on one H200.", "r²SCAN relaxations of the stacking fault alone, in the DFT code (12 atoms): 25 s on 8 vCPUs (AMD EPYC).", "a search for other forms of the cores, with the learned potential PET-MAD, 2 runs (308 to 312 atoms): 579 to 643 s each on 16 vCPUs (AMD EPYC).", "r²SCAN single point of the perfect supercell, with a search for lower electronic states, in the DFT code (336 atoms): 134 s on 16 vCPUs (AMD EPYC).", "HSE06 single point of the perfect supercell, with a search for lower electronic states, in the DFT code (336 atoms): 25 s on one H200.", "dielectric-dependent r²SCAN hybrid single point of the perfect supercell, with a search for lower electronic states, in the DFT code (336 atoms): 28 s on one H200."]}